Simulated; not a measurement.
{"subject": "a clean grain boundary", "material": "WSi2 (C11b)", "boundary": "(212) twin boundary", "method": "Plane-wave PAW DFT in our DFT code, at 0 K, without vibrations or spin–orbit coupling. The cell is a periodic bicrystal of 108 atoms, with two equivalent boundaries about 12 Å apart. r²SCAN relaxed its atoms (to 0.01 eV/Å, from a shaken start in place of the program's test for saddles) and its third vector, with the other two held at r²SCAN's bulk lattice. The boundary's energy is the bicrystal's excess over the perfect crystal, on the same k-points in the plane. The work of separation is the energy to part one boundary into two faces in the same repeat, so it has no plastic work and no larger reconstruction. The faces are as the cut leaves them, and may keep part of the boundary. r²SCAN relaxed the faces on a coarser mesh, and their energy is on the bicrystal's. The values in PBEsol and RPBE are single points on r²SCAN's structures, scaled evenly to each method's own bulk volume. The bicrystal's mesh has 54 k-points, a Gaussian smearing of 0.15 eV is extrapolated to none, and the smooth cutoff's middle is 450 eV in r²SCAN, 450 eV in PBEsol and 450 eV in RPBE. The search for lower electronic states was on for these energies.", "search": "Potentials only proposed the structures. 1,060 trials, many with annealing, varied the grains' slide and the boundary's number of atoms, in repeats of up to 2 coincidence cells, at the crystal's own composition. Most ran on the learned potential NEP89, and the learned potential PET-MAD ranked the best. The first two searches, which were independent, ended on the same energy. r²SCAN relaxed 4 candidates, and this is the lowest that ended soundly, or the simplest within 0.003 J/m² plus 0.7% of it. The cut is the weakest that the potential found among 108 flat and wavy ones.", "lab_check": "Our energies of conducting compounds' boundaries have no lab check, as we found no usable measurement.", "our_tests": "These are of samples from all our crystals. Of 62 boundaries searched again, about three times as long and from other seeds, 4 fell by 3 to 5% in energy and no other by over 1%. In 30, grains 1.7 times as thick changed the energy by 1.3% on average (at most 6.5%), and the excess volume by 0.03 Å (10% of its mean). Relaxing 13 again, with no symmetry and the program's own tolerances and test for saddles, left 12 within 0.5%, while one grain of the other transformed. On six, VASP's r²SCAN was within 3% of our DFT code's in the work of separation, and in the energy within 4%, or 0.003 J/m² for a twin of 0.02.", "doubts": ["Its work of separation is an upper bound, as a larger repeat or a further search may find a weaker cut."], "geometry": {"relation": "The upper grain is the lower one turned by 180° about the boundary's normal.", "disorientation_deg": 54, "lower_grain's_directions": {"x": "[1-20]", "y": "[42-5]"}, "r²SCAN_lattice_constants_A": [3.212, 3.212, 7.804], "in_series": ["twins by 180° about the boundary's normal"]}, "boundary_energy_J_m2": {"r²SCAN": 2.106, "PBEsol": 2.041, "RPBE": 1.839}, "work_of_separation_J_m2": {"r²SCAN": 3.08, "PBEsol": 3.46, "RPBE": 2.64}, "agreement": "The methods agree on the sign of the boundary's energy, and span 13% of r²SCAN's value. The methods agree on the sign of the work of separation, and span 27% of r²SCAN's value.", "r²SCAN_form": {"about": "A bond joins unlike atoms within 3.27 Å, so any between like atoms go uncounted. An atom is disturbed if its nearest shells, of twelve or more atoms, lie, as a root mean square, over a tenth of the shortest bond from their places in either grain. A hole's radius is the distance from its middle to the nearest nucleus. Counts are for one boundary.", "excess_volume_A3_per_A2": 0.26, "repeat_in_coincidence_cells": 1, "repeat's_area_A2": 59.7, "the_boundary's_plane_is": "no mirror or glide plane", "disturbed_atoms_per_nm2": 40.2, "net_bonds_missing_per_nm2": 15.1, "bonds_cut_in_separation_per_nm2": 16.7, "shortest_distances_A": {"bicrystal": {"Si–Si": 2.35, "Si–W": 2.45, "W–W": 2.75}, "bulk": {"Si–Si": 2.58, "Si–W": 2.61, "W–W": 3.21}}, "roomiest_hole's_radius_A": {"bicrystal": 2.11, "bulk": 1.74}}, "r²SCAN_sites": {"about": "The 12 most disturbed of the boundary's unlike sites, and then the bulk's.", "columns": ["element", "height_over_the_boundary_A", "in_each_repeat", "bonds", "shortest_bond_A", "mean_bond_A", "voronoi_volume_A3", "bader_charge_e"], "rows": [["Si", 0.41, 1, 4, 2.46, 2.5, 12.8, -0.02], ["Si", 0.78, 1, 4, 2.62, 2.7, 16.0, 0.02], ["W", 0.39, 1, 8, 2.51, 2.56, 14.0, 0.13], ["Si", 0.66, 1, 5, 2.45, 2.67, 15.0, -0.09], ["Si", 0.54, 1, 4, 2.53, 2.64, 13.7, -0.14], ["Si", -0.71, 1, 4, 2.47, 2.51, 12.4, -0.1], ["W", 0.96, 1, 8, 2.47, 2.6, 15.1, 0.27], ["W", -1.48, 1, 9, 2.46, 2.55, 13.7, 0.05], ["Si", 1.09, 1, 4, 2.55, 2.62, 14.5, -0.07], ["Si", -1.02, 1, 3, 2.54, 2.6, 15.8, -0.1], ["Si", -0.89, 1, 4, 2.52, 2.58, 15.0, -0.07], ["W", -0.72, 1, 8, 2.45, 2.57, 13.5, 0.08], ["W", "bulk", null, 10, 2.61, 2.61, 13.4, 0.1], ["Si", "bulk", null, 5, 2.61, 2.61, 13.4, -0.05]]}, "r²SCAN_other_forms": [{"repeat_in_coincidence_cells": 1, "boundary_energy_J_m2": 2.145, "excess_volume_A3_per_A2": 0.25}, {"repeat_in_coincidence_cells": 2, "boundary_energy_J_m2": 2.248, "excess_volume_A3_per_A2": 0.29}], "r²SCAN_structure": {"about": "The relaxed bicrystal, in Cartesian Å. One boundary lies at z = 12.39, and the other at about 0.", "cell": [[7.181, 0.0, 0.0], [1.436, 8.316, 0.0], [0.0, 0.0, 24.779]], "atoms": ["W 3.30 3.09 0.39", "Si 1.21 1.67 0.41", "Si 5.33 4.59 0.54", "Si 7.31 6.22 0.66", "Si 5.60 1.90 0.78", "W 2.50 7.58 0.96", "Si 3.31 0.63 1.09", "W 7.54 3.68 1.71", "Si 2.48 5.12 1.83", "Si 4.61 6.61 2.07", "W 6.78 8.02 2.33", "Si 0.24 1.20 2.55", "Si 2.53 2.65 2.78", "W 4.62 4.17 2.97", "Si 6.77 5.61 3.20", "Si 1.76 7.06 3.38", "W 2.47 0.22 3.66", "Si 4.63 1.68 3.84", "Si 6.77 3.16 4.08", "W 1.76 4.62 4.34", "Si 3.91 6.07 4.52", "Si 6.05 7.56 4.74", "W 6.77 0.70 5.00", "Si 1.74 2.16 5.22", "Si 3.90 3.65 5.44", "W 6.05 5.10 5.67", "Si 8.21 6.57 5.87", "Si 3.19 8.05 6.09", "W 3.90 1.20 6.34", "Si 6.05 2.65 6.56", "Si 1.03 4.14 6.77", "W 3.20 5.60 7.02", "Si 5.33 7.06 7.26", "Si 6.04 0.23 7.47", "W 1.02 1.69 7.69", "Si 3.17 3.13 7.93", "Si 5.33 4.62 8.14", "W 7.50 6.08 8.31", "Si 2.46 7.57 8.54", "Si 3.16 0.70 8.84", "W 5.30 2.17 9.05", "Si 7.48 3.62 9.23", "Si 2.50 5.12 9.46", "W 4.60 6.58 9.69", "Si 6.77 8.04 9.94", "Si 0.27 1.19 10.26", "W 2.47 2.62 10.49", "Si 4.54 4.12 10.66", "Si 6.73 5.65 10.70", "W 1.74 7.09 10.91", "Si 2.40 0.12 11.37", "Si 4.67 1.63 11.50", "W 6.78 3.17 11.67", "Si 1.55 4.69 11.68", "W 5.32 5.22 12.78", "Si 7.40 6.64 12.80", "Si 3.29 3.72 12.93", "Si 1.31 2.10 13.05", "Si 3.02 6.41 13.17", "W 6.12 0.73 13.35", "Si 5.31 7.69 13.48", "W 1.08 4.63 14.10", "Si 6.13 3.20 14.22", "Si 4.00 1.70 14.46", "W 1.84 0.29 14.72", "Si 8.38 7.11 14.94", "Si 6.09 5.67 15.17", "W 4.00 4.14 15.36", "Si 1.84 2.71 15.59", "Si 6.86 1.26 15.77", "W 6.15 8.10 16.05", "Si 3.99 6.63 16.23", "Si 1.85 5.15 16.47", "W 6.86 3.70 16.73", "Si 4.70 2.24 16.91", "Si 2.57 0.76 17.13", "W 1.85 7.62 17.39", "Si 6.88 6.15 17.61", "Si 4.72 4.67 17.83", "W 2.57 3.21 18.06", "Si 0.41 1.75 18.26", "Si 5.43 0.26 18.48", "W 4.71 7.12 18.73", "Si 2.56 5.67 18.95", "Si 7.58 4.18 19.16", "W 5.42 2.72 19.41", "Si 3.28 1.25 19.65", "Si 2.58 8.08 19.86", "W 7.59 6.62 20.08", "Si 5.45 5.19 20.32", "Si 3.28 3.69 20.53", "W 1.12 2.24 20.70", "Si 6.16 0.74 20.93", "Si 5.46 7.61 21.23", "W 3.32 6.15 21.44", "Si 1.14 4.70 21.62", "Si 6.12 3.19 21.85", "W 4.02 1.74 22.08", "Si 1.85 0.28 22.33", "Si 8.35 7.12 22.65", "W 6.15 5.70 22.88", "Si 4.08 4.20 23.05", "Si 1.89 2.66 23.09", "W 6.88 1.23 23.30", "Si 6.22 8.19 23.76", "Si 3.95 6.69 23.89", "W 1.84 5.14 24.06", "Si 7.07 3.62 24.07"]}, "run_times": ["search for the boundary's low forms, on the learned potential NEP89 (in LAMMPS) and the learned potential PET-MAD, 2 runs: 1,323 to 1,388 s each on 16 vCPUs (AMD EPYC).", "r²SCAN relaxation of the bulk, in our DFT code (3 atoms): 136 s on 16 vCPUs (AMD EPYC).", "r²SCAN relaxation of one form of the boundary, with single points of it and of the perfect crystal, in our DFT code, 3 runs (108 atoms): 308 to 422 s each on 16 vCPUs (AMD EPYC).", "r²SCAN relaxation of one form of the boundary, with single points of it and of the perfect crystal, in our DFT code (216 atoms): 892 s on 32 vCPUs (AMD EPYC).", "r²SCAN single points of the bicrystal and the perfect crystal, in our DFT code, 3 runs (108 to 216 atoms): 346 to 1,254 s each on 32 vCPUs (AMD EPYC).", "search for the weakest cut, on the learned potential PET-MAD (108 atoms): 133 s on 16 vCPUs (AMD EPYC).", "r²SCAN relaxation and single point of the cleaved cell, in our DFT code (108 atoms): 613 s on 32 vCPUs (AMD EPYC).", "PBEsol relaxation of the bulk, in our DFT code (3 atoms): 106 s on 16 vCPUs (AMD EPYC).", "PBEsol single points of the bicrystal and the perfect crystal, in our DFT code (108 atoms): 320 s on 16 vCPUs (AMD EPYC).", "PBEsol single point of the cleaved cell, in our DFT code (108 atoms): 254 s on 32 vCPUs (AMD EPYC).", "RPBE relaxation of the bulk, in our DFT code (3 atoms): 105 s on 16 vCPUs (AMD EPYC).", "RPBE single points of the bicrystal and the perfect crystal, in our DFT code (108 atoms): 369 s on 16 vCPUs (AMD EPYC).", "RPBE single point of the cleaved cell, in our DFT code (108 atoms): 295 s on 32 vCPUs (AMD EPYC)."]}